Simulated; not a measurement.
{"series": "added HCl, on bare Cu₂O(111)", "what_changes": "the coverage", "about": "These values are gathered from the members' own records, and the series may have further members that aren't given here. A pair of members is compared in the methods that have both. The methods disagree on it if two put it in opposite orders, each by more than any stated margin, and it's otherwise too close to tell if one is within that margin. Signs are counted likewise. A percentage is null where the mean size is within the margin. Agreement between methods doesn't show that they're right.", "quantities": [{"quantity": "the mean energy of HCl(g) → HCl(surface, split or whole), in eV", "methods_and_checks": ["r²SCAN+rVV10, on the lowest structures that a search on learned potentials and DFT's relaxations found. A mean or a change counts from the starting surface. RPBE, rev-vdW-DF2 and HSE06 are single points on the r²SCAN+rVV10 structures and lattice, and of those only rev-vdW-DF2 has dispersion. The cell keeps the untreated lattice, so a modified layer can be strained. Energies have no zero-point, thermal or spin–orbit terms, and none is a barrier. These values haven't been checked against measurements."], "members": [{"member": "0.8 per nm², or 1/4 for each (1×1) cell of the unreconstructed face", "note": "Back bonds broken in the cell: 10. Added atoms that lie beneath a neighbour, other than H on N, O or a halogen: 0. Atoms other than H, N, O, S and halogens that lie over 1.2 Å from the starting places that they best match: 4 Cu (up to 2.6 Å; 1 lifted by over 1.5 Å, and at most 1.5). Still whole: 0 of the 1 HCl. New bonds among the surface's own atoms: 13 Cu–Cu and 2 Cu–O. Its own record lists a doubt.", "r²SCAN+rVV10": -2.26, "RPBE": -1.97, "rev-vdW-DF2": -2.13, "HSE06": -1.46}, {"member": "2.4 per nm², or 3/4 for each (1×1) cell of the unreconstructed face", "note": "Back bonds broken in the cell: 13. Added atoms that lie beneath a neighbour, other than H on N, O or a halogen: 0. Atoms other than H, N, O, S and halogens that lie over 1.2 Å from the starting places that they best match: 5 Cu (up to 3.1 Å; 1 lifted by over 1.5 Å, and at most 1.6). Still whole: 0 of the 3 HCl. New bonds among the surface's own atoms: 14 Cu–Cu and 3 Cu–O.", "r²SCAN+rVV10": -2.06, "RPBE": -1.46, "rev-vdW-DF2": -1.84, "HSE06": -2.1}, {"member": "4.8 per nm², or 3/2 for each (1×1) cell of the unreconstructed face", "note": "Back bonds broken in the cell: 11. Added atoms that lie beneath a neighbour, other than H on N, O or a halogen: 0. Atoms other than H, N, O, S and halogens that lie over 1.2 Å from the starting places that they best match: 4 Cu (up to 1.6 Å). Still whole: 0 of the 6 HCl. New bonds among the surface's own atoms: 16 Cu–Cu. Formed, and still on the surface: 2 H₂O.", "r²SCAN+rVV10": -1.82, "RPBE": -1.24, "rev-vdW-DF2": -1.64, "HSE06": -1.62}, {"member": "7.3 per nm², or 9/4 for each (1×1) cell of the unreconstructed face", "note": "Back bonds broken in the cell: 28. Added atoms that lie beneath a neighbour, other than H on N, O or a halogen: 2. Atoms other than H, N, O, S and halogens that lie over 1.2 Å from the starting places that they best match: 9 Cu (up to 2.8 Å; 4 lifted by over 1.5 Å, and at most 2.8). With so many moved, another matching of the atoms could give far fewer broken and new bonds. Still whole: 0 of the 9 HCl. New bonds among the surface's own atoms: 10 Cu–Cu and 2 Cu–O. Formed, and still on the surface: 3 H₂O (3 bonded to an atom of the surface).", "r²SCAN+rVV10": -1.57, "RPBE": -0.96, "rev-vdW-DF2": -1.39, "HSE06": -1.47}, {"member": "9.7 per nm², or 3 for each (1×1) cell of the unreconstructed face", "note": "Back bonds broken in the cell: 30. Added atoms that lie beneath a neighbour, other than H on N, O or a halogen: 5. Atoms other than H, N, O, S and halogens that lie over 1.2 Å from the starting places that they best match: 10 Cu (up to 4.9 Å; 8 lifted by over 1.5 Å, and at most 4.5). With so many moved, another matching of the atoms could give far fewer broken and new bonds. Still whole: 0 of the 12 HCl. New bonds among the surface's own atoms: 8 Cu–Cu and 2 Cu–O. These changes count from a shifted, turned or mirrored copy of the starting surface, which is nearer to this structure. Formed, and still on the surface: 4 H₂O (4 bonded to an atom of the surface).", "r²SCAN+rVV10": -1.42, "RPBE": -0.92, "rev-vdW-DF2": -1.28, "HSE06": -1.39}, {"member": "14.5 per nm², or 9/2 for each (1×1) cell of the unreconstructed face", "note": "Back bonds broken in the cell: 51. Added atoms that lie beneath a neighbour, other than H on N, O or a halogen: 8. Atoms other than H, N, O, S and halogens that lie over 1.2 Å from the starting places that they best match: 14 Cu (up to 4.2 Å; 8 lifted by over 1.5 Å, and at most 4.0). With so many moved, another matching of the atoms could give far fewer broken and new bonds. Still whole: 0 of the 18 HCl. New bonds among the surface's own atoms: 9 Cu–Cu and 1 Cu–O. Formed, and still on the surface: 6 H₂O (2 bonded to an atom of the surface) and 2 H₃O⁺.", "r²SCAN+rVV10": -1.27, "RPBE": -0.77, "rev-vdW-DF2": -1.14, "HSE06": -1.19}], "agreement": {"margin": 0.03, "all methods": {"on_each_member's_sign": {"agree": 6, "disagree": 0}, "on_each_pair's_order": {"agree": 12, "disagree": 2, "too_close_to_tell": 1}}, "RPBE against r²SCAN+rVV10": {"on_each_member's_sign": {"agree": 6, "disagree": 0}, "on_each_pair's_order": {"agree": 15, "disagree": 0}, "mean_difference": 0.513, "mean_absolute_difference_as_percent_of_the_mean_size": 29.6, "mean_absolute_difference_in_changes_between_members_as_percent_of_their_mean_size": 27.8}, "rev-vdW-DF2 against r²SCAN+rVV10": {"on_each_member's_sign": {"agree": 6, "disagree": 0}, "on_each_pair's_order": {"agree": 15, "disagree": 0}, "mean_difference": 0.163, "mean_absolute_difference_as_percent_of_the_mean_size": 9.4, "mean_absolute_difference_in_changes_between_members_as_percent_of_their_mean_size": 9.0}, "HSE06 against r²SCAN+rVV10": {"on_each_member's_sign": {"agree": 6, "disagree": 0}, "on_each_pair's_order": {"agree": 12, "disagree": 2, "too_close_to_tell": 1}, "mean_difference": 0.195, "mean_absolute_difference_as_percent_of_the_mean_size": 12.0, "mean_absolute_difference_in_changes_between_members_as_percent_of_their_mean_size": 66.4}}}, {"quantity": "the rise of the vacuum level over the slab's inside, in eV", "methods_and_checks": ["r²SCAN+rVV10, on the lowest structures that a search on learned potentials and DFT's relaxations found. A mean or a change counts from the starting surface. RPBE, rev-vdW-DF2 and HSE06 are single points on the r²SCAN+rVV10 structures and lattice, and of those only rev-vdW-DF2 has dispersion. The cell keeps the untreated lattice, so a modified layer can be strained. Energies have no zero-point, thermal or spin–orbit terms, and none is a barrier. These values haven't been checked against measurements. A rebuilt layer's shift of levels depends on the structure that its search ended in, which all the methods share. In 76 such layers a second search moved it by a mean 22% (0.24 eV) in r²SCAN+rVV10, and by up to 2 eV, with a change of sign. It moved 78 plain overlayers' shifts by a mean 4%, and seven of those by 0.05 to 0.5 eV."], "members": [{"member": "0.8 per nm², or 1/4 for each (1×1) cell of the unreconstructed face", "note": "Its own record lists a doubt.", "r²SCAN+rVV10": -0.06, "RPBE": -0.01, "rev-vdW-DF2": -0.05, "HSE06": -0.01}, {"member": "2.4 per nm², or 3/4 for each (1×1) cell of the unreconstructed face", "r²SCAN+rVV10": -0.25, "RPBE": -0.18, "rev-vdW-DF2": -0.26, "HSE06": -0.15}, {"member": "4.8 per nm², or 3/2 for each (1×1) cell of the unreconstructed face", "r²SCAN+rVV10": 0.85, "RPBE": 0.88, "rev-vdW-DF2": 0.76, "HSE06": 1.1}, {"member": "7.3 per nm², or 9/4 for each (1×1) cell of the unreconstructed face", "r²SCAN+rVV10": 0.18, "RPBE": 0.24, "rev-vdW-DF2": 0.15, "HSE06": 0.41}, {"member": "9.7 per nm², or 3 for each (1×1) cell of the unreconstructed face", "r²SCAN+rVV10": 0.43, "RPBE": 0.5, "rev-vdW-DF2": 0.4, "HSE06": 0.71}, {"member": "14.5 per nm², or 9/2 for each (1×1) cell of the unreconstructed face", "r²SCAN+rVV10": 0.49, "RPBE": 0.52, "rev-vdW-DF2": 0.45, "HSE06": 0.74}], "agreement": {"margin": 0.03, "all methods": {"on_each_member's_sign": {"agree": 5, "disagree": 0, "too_close_to_tell": 1}, "on_each_pair's_order": {"agree": 14, "disagree": 0, "too_close_to_tell": 1}}, "RPBE against r²SCAN+rVV10": {"on_each_member's_sign": {"agree": 5, "disagree": 0, "too_close_to_tell": 1}, "on_each_pair's_order": {"agree": 14, "disagree": 0, "too_close_to_tell": 1}, "mean_difference": 0.0517, "mean_absolute_difference_as_percent_of_the_mean_size": 13.7, "mean_absolute_difference_in_changes_between_members_as_percent_of_their_mean_size": 4.5}, "rev-vdW-DF2 against r²SCAN+rVV10": {"on_each_member's_sign": {"agree": 6, "disagree": 0}, "on_each_pair's_order": {"agree": 15, "disagree": 0}, "mean_difference": -0.0317, "mean_absolute_difference_as_percent_of_the_mean_size": 9.3, "mean_absolute_difference_in_changes_between_members_as_percent_of_their_mean_size": 8.0}, "HSE06 against r²SCAN+rVV10": {"on_each_member's_sign": {"agree": 5, "disagree": 0, "too_close_to_tell": 1}, "on_each_pair's_order": {"agree": 14, "disagree": 0, "too_close_to_tell": 1}, "mean_difference": 0.193, "mean_absolute_difference_as_percent_of_the_mean_size": 51.3, "mean_absolute_difference_in_changes_between_members_as_percent_of_their_mean_size": 21.9}}}, {"quantity": "the energy to take off CuCl(g), in eV", "methods_and_checks": ["r²SCAN+rVV10. Each value is one local removal from the lowest structure that a search found, with ligands from within 5 Å. What stays behind was only relaxed, so a value is an upper bound, and can jump by several eV between members with the atom that was within reach and how well its hole heals. All the methods share those structures, so their agreement doesn't make such a jump a trend in etching. None has been checked against a measurement. RPBE, rev-vdW-DF2 and HSE06 are single points on the r²SCAN+rVV10 structures and lattice, and of those only rev-vdW-DF2 has dispersion. The cell keeps the untreated lattice, so a modified layer can be strained. Energies have no zero-point, thermal or spin–orbit terms, and none is a barrier."], "members": [{"member": "0.8 per nm², or 1/4 for each (1×1) cell of the unreconstructed face", "note": "Bonds cut: 1 Cu–O, 4 Cu–Cu and 1 Cu–Cl. It had 1 of its 1 ligand already. Its own record lists a doubt.", "r²SCAN+rVV10": 3.76, "RPBE": 2.14, "rev-vdW-DF2": 3.13, "HSE06": 2.98}, {"member": "2.4 per nm², or 3/4 for each (1×1) cell of the unreconstructed face", "note": "Bonds cut: 1 Cu–O and 6 Cu–Cu. It had 1 of its 1 ligand already.", "r²SCAN+rVV10": 3.66, "RPBE": 2.22, "rev-vdW-DF2": 3.11, "HSE06": 2.78}, {"member": "4.8 per nm², or 3/2 for each (1×1) cell of the unreconstructed face", "note": "Bonds cut: 1 Cu–O and 6 Cu–Cu. It had 1 of its 1 ligand already.", "r²SCAN+rVV10": 3.24, "RPBE": 1.71, "rev-vdW-DF2": 2.73, "HSE06": 2.32}, {"member": "7.3 per nm², or 9/4 for each (1×1) cell of the unreconstructed face", "note": "Bonds cut: 3 Cu–Cl and 1 Cu–O. It had 1 of its 1 ligand already.", "r²SCAN+rVV10": 2.63, "RPBE": 1.02, "rev-vdW-DF2": 2.06, "HSE06": 1.57}, {"member": "9.7 per nm², or 3 for each (1×1) cell of the unreconstructed face", "note": "Bonds cut: 1 Cu–O, 1 Cu–Cu and 2 Cu–Cl. It had 1 of its 1 ligand already.", "r²SCAN+rVV10": 2.72, "RPBE": 1.68, "rev-vdW-DF2": 2.31, "HSE06": 2.08}, {"member": "14.5 per nm², or 9/2 for each (1×1) cell of the unreconstructed face", "note": "Bonds cut: 4 Cu–Cl. It had 1 of its 1 ligand already.", "r²SCAN+rVV10": 2.72, "RPBE": 0.77, "rev-vdW-DF2": 2.1, "HSE06": 1.23}], "agreement": {"margin": 0.03, "all methods": {"on_each_member's_sign": {"agree": 6, "disagree": 0}, "on_each_pair's_order": {"agree": 11, "disagree": 2, "too_close_to_tell": 2}}, "RPBE against r²SCAN+rVV10": {"on_each_member's_sign": {"agree": 6, "disagree": 0}, "on_each_pair's_order": {"agree": 11, "disagree": 2, "too_close_to_tell": 2}, "mean_difference": -1.53, "mean_absolute_difference_as_percent_of_the_mean_size": 49.1, "mean_absolute_difference_in_changes_between_members_as_percent_of_their_mean_size": 57.5}, "rev-vdW-DF2 against r²SCAN+rVV10": {"on_each_member's_sign": {"agree": 6, "disagree": 0}, "on_each_pair's_order": {"agree": 13, "disagree": 0, "too_close_to_tell": 2}, "mean_difference": -0.548, "mean_absolute_difference_as_percent_of_the_mean_size": 17.6, "mean_absolute_difference_in_changes_between_members_as_percent_of_their_mean_size": 16.1}, "HSE06 against r²SCAN+rVV10": {"on_each_member's_sign": {"agree": 6, "disagree": 0}, "on_each_pair's_order": {"agree": 13, "disagree": 1, "too_close_to_tell": 1}, "mean_difference": -0.962, "mean_absolute_difference_as_percent_of_the_mean_size": 30.8, "mean_absolute_difference_in_changes_between_members_as_percent_of_their_mean_size": 57.1}}}, {"quantity": "the energy to take off H₂O(g), in eV", "methods_and_checks": ["r²SCAN+rVV10. Each value is one local removal from the lowest structure that a search found, with ligands from within 5 Å. What stays behind was only relaxed, so a value is an upper bound, and can jump by several eV between members with the atom that was within reach and how well its hole heals. All the methods share those structures, so their agreement doesn't make such a jump a trend in etching. None has been checked against a measurement. RPBE, rev-vdW-DF2 and HSE06 are single points on the r²SCAN+rVV10 structures and lattice, and of those only rev-vdW-DF2 has dispersion. The cell keeps the untreated lattice, so a modified layer can be strained. Energies have no zero-point, thermal or spin–orbit terms, and none is a barrier."], "members": [{"member": "2.4 per nm², or 3/4 for each (1×1) cell of the unreconstructed face", "note": "Bonds cut: 4 Cu–O and 2 O–H. It had none of its 2 ligands, and took 2 from other atoms. Its own record lists a doubt.", "r²SCAN+rVV10": 1.21, "RPBE": 0.53, "rev-vdW-DF2": 1.09, "HSE06": 2.17}, {"member": "4.8 per nm², or 3/2 for each (1×1) cell of the unreconstructed face", "note": "Bonds cut: none. It had 2 of its 2 ligands already.", "r²SCAN+rVV10": 0.81, "RPBE": 0.42, "rev-vdW-DF2": 0.79, "HSE06": 0.58}, {"member": "7.3 per nm², or 9/4 for each (1×1) cell of the unreconstructed face", "note": "Bonds cut: 1 Cu–O. It had 2 of its 2 ligands already.", "r²SCAN+rVV10": 0.61, "RPBE": 0.0, "rev-vdW-DF2": 0.43, "HSE06": 0.34}, {"member": "9.7 per nm², or 3 for each (1×1) cell of the unreconstructed face", "note": "Bonds cut: 1 Cu–O. It had 2 of its 2 ligands already.", "r²SCAN+rVV10": 0.85, "RPBE": 0.21, "rev-vdW-DF2": 0.73, "HSE06": 0.57}, {"member": "14.5 per nm², or 9/2 for each (1×1) cell of the unreconstructed face", "note": "Bonds cut: none. It had 2 of its 2 ligands already.", "r²SCAN+rVV10": 0.83, "RPBE": 0.59, "rev-vdW-DF2": 0.8, "HSE06": 0.74}], "agreement": {"margin": 0.03, "all methods": {"on_each_member's_sign": {"agree": 4, "disagree": 0, "too_close_to_tell": 1}, "on_each_pair's_order": {"agree": 6, "disagree": 2, "too_close_to_tell": 2}}, "RPBE against r²SCAN+rVV10": {"on_each_member's_sign": {"agree": 4, "disagree": 0, "too_close_to_tell": 1}, "on_each_pair's_order": {"agree": 6, "disagree": 2, "too_close_to_tell": 2}, "mean_difference": -0.512, "mean_absolute_difference_as_percent_of_the_mean_size": 59.4, "mean_absolute_difference_in_changes_between_members_as_percent_of_their_mean_size": 91.1}, "rev-vdW-DF2 against r²SCAN+rVV10": {"on_each_member's_sign": {"agree": 5, "disagree": 0}, "on_each_pair's_order": {"agree": 7, "disagree": 1, "too_close_to_tell": 2}, "mean_difference": -0.094, "mean_absolute_difference_as_percent_of_the_mean_size": 10.9, "mean_absolute_difference_in_changes_between_members_as_percent_of_their_mean_size": 33.1}, "HSE06 against r²SCAN+rVV10": {"on_each_member's_sign": {"agree": 5, "disagree": 0}, "on_each_pair's_order": {"agree": 7, "disagree": 0, "too_close_to_tell": 3}, "mean_difference": 0.018, "mean_absolute_difference_as_percent_of_the_mean_size": 42.5, "mean_absolute_difference_in_changes_between_members_as_percent_of_their_mean_size": 214.5}}}, {"quantity": "the mean energy of HCl(g) → HCl(surface, split or whole), with the RPA, in eV", "methods_and_checks": ["r²SCAN+rVV10, as for the other mean energy. The RPA is exact exchange and the random-phase approximation's correlation on PBEsol's orbitals, in the DFT code, as single points without spin on the r²SCAN+rVV10 structures, and rSE adds renormalised single excitations. The slabs have one shifted k-point, or 2×2 where that needed a large correction, and 10 Å or more of vacuum, and the response a cutoff of 200 eV, with the DFT code's own corrections for the mesh and that cutoff. A 2×2 mesh moved three such energies by at most 2%, and six with large corrections by 1 to 22% (about 0.02 eV at most). 400 eV moved three on Si(100) by about 1%. These values haven't been checked against measurements."], "members": [{"member": "2.4 per nm², or 3/4 for each (1×1) cell of the unreconstructed face", "r²SCAN+rVV10": -2.06, "RPA": -2.04, "RPA+rSE": -2.19}, {"member": "4.8 per nm², or 3/2 for each (1×1) cell of the unreconstructed face", "r²SCAN+rVV10": -1.82, "RPA": -1.58, "RPA+rSE": -1.88}, {"member": "7.3 per nm², or 9/4 for each (1×1) cell of the unreconstructed face", "r²SCAN+rVV10": -1.57, "RPA": -1.41, "RPA+rSE": -1.61}, {"member": "9.7 per nm², or 3 for each (1×1) cell of the unreconstructed face", "r²SCAN+rVV10": -1.42, "RPA": -1.29, "RPA+rSE": -1.37}, {"member": "14.5 per nm², or 9/2 for each (1×1) cell of the unreconstructed face", "r²SCAN+rVV10": -1.27, "RPA": -1.12, "RPA+rSE": -1.23}], "agreement": {"margin": 0.03, "all methods": {"on_each_member's_sign": {"agree": 5, "disagree": 0}, "on_each_pair's_order": {"agree": 10, "disagree": 0}}, "RPA against r²SCAN+rVV10": {"on_each_member's_sign": {"agree": 5, "disagree": 0}, "on_each_pair's_order": {"agree": 10, "disagree": 0}, "mean_difference": 0.14, "mean_absolute_difference_as_percent_of_the_mean_size": 8.6, "mean_absolute_difference_in_changes_between_members_as_percent_of_their_mean_size": 23.7}, "RPA+rSE against r²SCAN+rVV10": {"on_each_member's_sign": {"agree": 5, "disagree": 0}, "on_each_pair's_order": {"agree": 10, "disagree": 0}, "mean_difference": -0.028, "mean_absolute_difference_as_percent_of_the_mean_size": 3.9, "mean_absolute_difference_in_changes_between_members_as_percent_of_their_mean_size": 23.2}}}]}